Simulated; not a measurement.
{"formula": "V3MnRu4", "space_group": "R-3m", "property": "altermagnetism and spin splitting", "method": {"name": "r²SCAN", "program": "dft", "known_error": "Its classing of a given order agreed with a second analysis for all 137 antiferromagnets in our tests, so it is as sure as the calculated order and structure."}, "notes": ["The remaining notes are on the crystal's structure and ground state.", "r²SCAN can give a metal moments that are too large, or that the real one lacks, and can choose the wrong order."], "structure": {"cell": {"a": 4.24, "c": 20.687}, "sites": [["V", "3a", 0, 0, 0], ["V", "6c", 0, 0, 0.246], ["Mn", "3b", 0, 0, 0.5], ["Ru", "6c", 0, 0, 0.121], ["Ru", "6c", 0, 0, 0.3712]], "relaxed_in": "r²SCAN", "starting_structure": "a guess, made by putting other elements into another crystal's structure, and relaxing or resizing it with learned potentials"}, "values": {"is_altermagnet": false, "largest_spin_moment_within_a_sphere_μB": 3.76}, "ground_state": {"method": "r²SCAN", "program": "dft", "energy_above_hull_meV_per_atom": 0, "magnetic_order": "antiferromagnetic"}, "notes_on_the_results": {"notes": ["In the calculated order, spins are parallel out to 4.24 Å, and opposed in all of the Mn–Mn pairs at 7.32 Å and in none at 7.34 Å. The real crystal's pattern can be another.", "It isn't an altermagnet, since a translation takes one spin's atoms to the other's, which makes the two spins' bands the same at every k-point. None of the orders that were searched is one."]}}